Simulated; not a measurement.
{"series": "Adsorption of AlEt3 on α-Al₂O₃(0001)", "what_changes": "how the surface is ended", "about": "These values are gathered from the members' own records, and the series may have further members that aren't given here. A pair of members is compared in the methods that have both. The methods disagree on it if two put it in opposite orders, each by more than any stated margin, and it's otherwise too close to tell if one is within that margin. Signs are counted likewise. A percentage is null where the mean size is within the margin. Agreement between methods doesn't show that they're right.", "quantities": [{"quantity": "adsorption energy, in eV", "methods_and_checks": ["Plane-wave PAW DFT, with one adsorbate in a periodic slab's cell. A learned potential proposed the poses, r²SCAN+rVV10 relaxed the best, and the other functionals took its lowest structure, which they relaxed again on metals and left as it was elsewhere, so another form may be lower in them. Each value is for the lowest structure found in which the adsorbate stays whole, counted from the clean slab and the free adsorbate, and is negative for binding. A member that reacted in every start, or in effect in its lowest structure, is missing. Reactions weren't searched for and no barrier was calculated, so a member with no remark on a lower product may be only metastable too. Members can also differ in their cell, as each one's coverage shows, and unlike surfaces in their slab's thickness and in how fully they're ended."], "members": [{"member": "bare α-Al₂O₃(0001)", "note": "0.7 per nm²; Al bonded to the surface's O at 1.87 Å; counted from the monomer, though its vapour can be largely dimers; the search also met a lower product of a reaction, at -4.64 eV in r²SCAN+rVV10; its class is unchecked against measurements", "r²SCAN+rVV10": -2.98, "rev-vdW-DF2": -2.56, "RPBE-D3": -2.56, "HSE06-D3": -3.16, "ωB97M-V": -2.96}, {"member": "fluorinated α-Al₂O₃(0001), with 15.3 bridging F per nm²", "note": "0.7 per nm²; no bond to the surface; counted from the monomer, though its vapour can be largely dimers; its class is unchecked against measurements", "r²SCAN+rVV10": -0.57, "rev-vdW-DF2": -0.49, "RPBE-D3": -0.57, "HSE06-D3": -0.69, "ωB97M-V": -0.63}, {"member": "hydroxylated α-Al₂O₃(0001), with 15.3 bridging OH per nm²", "note": "0.7 per nm²; Al bonded to the surface's O at 1.94 Å; counted from the monomer, though its vapour can be largely dimers; its class is unchecked against measurements", "r²SCAN+rVV10": -1.82, "rev-vdW-DF2": -1.55, "RPBE-D3": -1.63, "HSE06-D3": -1.9, "ωB97M-V": -1.86}], "agreement": {"margin": 0.05, "all methods": {"on_each_member's_sign": {"agree": 3, "disagree": 0}, "on_each_pair's_order": {"agree": 3, "disagree": 0}}, "rev-vdW-DF2 against r²SCAN+rVV10": {"on_each_member's_sign": {"agree": 3, "disagree": 0}, "on_each_pair's_order": {"agree": 3, "disagree": 0}, "mean_difference": 0.257, "mean_absolute_difference_as_percent_of_the_mean_size": 14.3, "mean_absolute_difference_in_changes_between_members_as_percent_of_their_mean_size": 14.1}, "RPBE-D3 against r²SCAN+rVV10": {"on_each_member's_sign": {"agree": 3, "disagree": 0}, "on_each_pair's_order": {"agree": 3, "disagree": 0}, "mean_difference": 0.203, "mean_absolute_difference_as_percent_of_the_mean_size": 11.4, "mean_absolute_difference_in_changes_between_members_as_percent_of_their_mean_size": 17.4}, "HSE06-D3 against r²SCAN+rVV10": {"on_each_member's_sign": {"agree": 3, "disagree": 0}, "on_each_pair's_order": {"agree": 3, "disagree": 0}, "mean_difference": -0.127, "mean_absolute_difference_as_percent_of_the_mean_size": 7.1, "mean_absolute_difference_in_changes_between_members_as_percent_of_their_mean_size": 4.1}, "ωB97M-V against r²SCAN+rVV10": {"on_each_member's_sign": {"agree": 3, "disagree": 0}, "on_each_pair's_order": {"agree": 3, "disagree": 0}, "mean_difference": -0.0267, "mean_absolute_difference_as_percent_of_the_mean_size": 2.2, "mean_absolute_difference_in_changes_between_members_as_percent_of_their_mean_size": 3.3}}}]}